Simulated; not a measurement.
{"material": "Pmn2₁ Cu₂ZnSiS₄(010) on I-42d AgAlTe₂(103)", "family": "junctions of semiconductors and insulators", "design": {"substrate": "AgAlTe2", "film": "Cu2ZnSiS4", "fit": 1}, "method": "One abrupt interface between two stoichiometric slabs in vacuum, at 0 K, with the film strained to the substrate. Indices are on the axes of each space group's standard setting. Each crystal was relaxed beforehand in r²SCAN+rVV10 in VASP. The learned potential PET-MAD ranked its faces and endings, and with D3 chose the arrangement, and but for magnetic metals and some other magnets set the film's thinning and inner displacements and each slab's far face, which DFT holds as they are. r²SCAN+rVV10 in our DFT code (PAW, 480 eV, dipole correction) relaxed up to 6 Å on each side of the interface, and the same atoms of each slab alone, for up to three pairs of endings. The values are those of the pair with the highest work of separation less the cost of its two cuts, which is the potential's less what the bare slabs gain in DFT. Band edges are those of the unstrained bulk crystals in HSE06, plus any spin–orbit shift from r²SCAN in VASP, lined up by the atoms' potentials in each slab's middle, and followed to the interface along any field there.", "check_against_measurements": {"summary": "The valence offsets were compared with published measurements on 103 pairs, whatever face was measured, and the conduction offsets on 40, many of them derived from measured gaps. They were 0.91 and 0.93 eV off (root mean square). Half of the valence offsets were within 0.38 eV, but 19 missed by over 1 eV, and the worst by 3.9 eV. Sorted afterwards, those with a face that is said to be made neutral by a partly filled plane, or with a warning of a field, did no better than predicting no change, and those with a gap of over 6 eV were about 1.2 eV off. The work and the dipole are unchecked. About a fifth of the library was added after this comparison: most of its magnets, ordered alloys and semimetals, every crystal of over 24 atoms, and those with Pr, Nd or a noble gas.", "properties": {"valence offset": {"bar": "missed, with a mean error in a change of 0.92 eV, against a bar of 0.35 and 1.76 for predicting no change", "least_change_taken_as_resolved": "0.95 eV"}, "conduction offset": {"bar": "missed, with a mean error in a change of 0.70 eV, against a bar of 0.35 and 1.42 for predicting no change", "least_change_taken_as_resolved": "0.95 eV"}}}, "known_limit": "Our DFT code often warns that a k-mesh, which is shifted off Γ, lacks the crystal's symmetry. For 107 bulk crystals with that warning, the HSE06 gaps were within 0.1 eV of VASP's. Its effect on the slabs is untested.", "warnings": ["Nothing tests how far the two crystals would react in time, or whether this interface could be grown. Other faces, endings or oxygen contents can give very different values."], "caution": "Some of these results are doubtful; see the notes after them.", "substrate": {"formula": "AgAlTe2", "space_group": "I-42d", "lattice_lengths_A": [6.338, 6.338, 12.03], "face": "(103)", "cells_in_the_ending": 1, "outer_planes_before_relaxing": "Ag, Te at 0.4 Å, Ag at 0.8 Å, Te at 1.2 Å", "on_the_relaxed_bare_face": "each element's outermost atom lies at a depth of 0.0 Å for Te, 1.0 Å for Ag and 2.0 Å for Al", "hse06_gap_eV": 1.96, "r2scan_rvv10_gap_without_spin_orbit_coupling_eV": 1.71, "spin_orbit_coupling_included": true, "bare_ionisation_energy_eV": 5.67, "bare_electron_affinity_eV": 3.71}, "film": {"formula": "Cu2ZnSiS4", "space_group": "Pmn2_1", "lattice_lengths_A": [7.283, 6.384, 6.099], "face": "(010)", "cells_in_the_ending": 1, "outer_planes_before_relaxing": "Cu₂S₂, ZnSiS₂ at 1.1 Å", "on_the_relaxed_bare_face": "each element's outermost atom lies at a depth of 0.0 Å for S, 0.6 Å for Cu, 1.0 Å for Si and 1.1 Å for Zn", "note": "The lattice lengths are the unstrained crystal's, and the bare levels the strained film's.", "hse06_gap_eV": 2.7, "r2scan_rvv10_gap_without_spin_orbit_coupling_eV": 1.81, "spin_orbit_coupling_included": true, "bare_ionisation_energy_eV": 5.81, "bare_electron_affinity_eV": 3.11}, "fit": "3 cells of Cu₂ZnSiS₄(010) on 2 of AgAlTe₂(103), with [001] along [010], in 142.6 Å² and 240 atoms; the film is strained by +3.9% and +3.0% in the plane and −2.7% along its normal", "values": {"valence_offset_eV": -0.33, "conduction_offset_eV": 0.41, "work_of_separation_J_per_m2": 0.25, "shortest_distance_across_A": 2.58, "interface_dipole_eV": -0.18, "alignment": "straddling (type I), with the lower conduction edge in AgAlTe₂ and the higher valence edge in AgAlTe₂"}, "standard_errors": {"work_of_separation_J_per_m2": 0.01, "valence_offset_eV": 0.08, "conduction_offset_eV": 0.08, "interface_dipole_eV": 0.09, "shortest_distance_across_A": 0.09}, "definitions": {"valence_offset_eV": "The film's valence edge less the substrate's.", "conduction_offset_eV": "The film's conduction edge less the substrate's.", "work_of_separation_J_per_m2": "The energy to part the interface into two relaxed slabs, with the film still strained.", "shortest_distance_across_A": "The shortest distance between an atom of the substrate and one of the film.", "interface_dipole_eV": "How far joining raises the film's levels against the substrate's, from where a common vacuum level puts them.", "standard_errors": "Rough allowances for tied endings, a field in a slab, charge in r²SCAN's bands or a semimetal's gap on the k-mesh. They aren't statistical, and leave out the method's own error."}, "search": ["the learned potential PET-MAD, with D3's dispersion, relaxed 32 placings of 2 pairs of endings, and has a work of separation of 0.26 J/m² for this one", "AgAlTe₂ ends, before relaxing and in one cell of its face, in Ag, Te at 0.4 Å, Ag at 0.8 Å, Te at 1.2 Å", "Cu₂ZnSiS₄ ends, before relaxing and in one cell of its face, in Cu₂S₂, ZnSiS₂ at 1.1 Å"], "other_endings": ["in the same DFT with AgAlTe₂ ending in Te, Al at 0.5 Å, Te at 0.9 Å, Al at 1.3 Å, which ranks 0.02 J/m² behind: valence offset −0.17 eV, conduction offset +0.56 eV, dipole −0.36 eV and work of separation 0.23 J/m², with a bare ionisation energy of 6.00 eV for AgAlTe₂ and S–Al nearest across (its joined cell's furthest atom, of Al, moved 0.97 Å)", "another pair of endings ties with the first, in this ranking or in the potential's alone, so its values could have come first"], "bonding": "shortest distance across 2.58 Å (S–Ag, the film's atom first); contacts within 1.17 times their covalent radii and 0.7 Å of both atoms' shortest: S–Ag 1.4 per nm² at 2.58–2.65 Å, Cu–Te 0.7 per nm² at 2.71 Å, Cu–Ag 0.7 per nm² at 2.87 Å", "structure": {"cell_A": [[6.338, 0.0, 0.0], [0.0, 22.499, 0.0], [0.0, 0.0, 53.76]], "symbols": "Te Al Te Al Te Ag Te Ag Te Al Te Al Te Ag Te Ag Te Al Te Al Te Ag Te Ag Te Al Te Al Te Ag Te Ag Te Al Te Al Te Ag Te Ag Te Al Te Al Te Ag Te Ag Te Al Te Al Te Ag Te Ag Te Al Te Al Te Ag Te Ag Te Al Te Al Te Ag Te Ag Te Al Te Al Te Ag Te Ag Te Al Te Al Te Ag Te Ag Te Al Te Al Te Ag Te Ag S S Cu Cu S Si Zn S S Zn Si S Cu Cu S S S S Cu Cu S Si Zn S S Zn Si S Cu Cu S S S S Cu Cu S Si Zn S S Zn Si S Cu Cu S S S S Cu Cu S Si Zn S S Zn Si S Cu Cu S S S S Cu Cu S Si Zn S S Zn Si S Cu Cu S S S S Cu Cu S Si Zn S S Zn Si S Cu Cu S S S S Cu Cu S Si Zn S S Zn Si S Cu Cu S S S S Cu Cu S Si Zn S S Zn Si S Cu Cu S S S S Cu Cu S Si Zn S S Zn Si S Cu Cu S S", "substrate_atoms": 96, "positions_from_the_learned_potential_A": [[4.64, 10.5, 7.42], [5.75, 8.83, 8.81], [4.88, 6.38, 8.44], [5.94, 4.5, 9.83], [4.73, 2.26, 9.58], [0.26, 0.03, 9.73], [1.46, 9.2, 10.38], [3.27, 7.07, 10.65], [1.72, 4.79, 11.23], [3.19, 2.6, 11.65], [1.68, 0.52, 12.08], [0.03, 9.66, 12.52], [4.75, 7.63, 12.98], [0.0, 5.36, 13.36], [4.62, 3.22, 13.78], [0.0, 1.08, 14.21], [1.58, 10.07, 14.56], [3.17, 8.04, 15.05], [1.71, 5.9, 15.48], [3.17, 3.75, 15.9], [1.58, 1.72, 16.39], [6.34, 10.72, 16.75], [4.62, 8.57, 17.17], [0.0, 6.43, 17.6], [4.75, 4.18, 17.95], [0.0, 2.15, 18.44], [4.88, 0.0, 18.87], [3.17, 9.11, 19.29], [1.58, 7.08, 19.78], [3.17, 4.82, 20.14], [1.46, 2.68, 20.56], [3.17, 0.54, 20.98], [4.75, 9.54, 21.34], [0.0, 7.5, 21.83], [4.88, 5.36, 22.25], [0.12, 3.27, 22.74], [4.85, 1.22, 23.1], [3.08, 10.14, 23.52], [1.47, 7.9, 24.0], [3.76, 5.99, 24.76], [1.83, 3.73, 24.73], [3.37, 1.58, 25.23], [4.79, 10.71, 25.67], [5.81, 8.33, 25.61], [4.85, 6.69, 27.23], [6.07, 4.36, 26.44], [4.7, 2.15, 27.37], [0.63, 0.78, 27.97], [1.48, 21.75, 7.42], [2.59, 20.08, 8.81], [1.71, 17.63, 8.44], [2.77, 15.75, 9.83], [1.57, 13.51, 9.58], [3.43, 11.28, 9.73], [4.63, 20.45, 10.38], [0.1, 18.32, 10.65], [4.89, 16.04, 11.23], [0.02, 13.85, 11.65], [4.85, 11.77, 12.08], [3.19, 20.91, 12.52], [1.58, 18.88, 12.98], [3.17, 16.61, 13.36], [1.46, 14.47, 13.78], [3.17, 12.33, 14.21], [4.75, 21.32, 14.56], [0.0, 19.29, 15.05], [4.88, 17.15, 15.48], [0.0, 15.0, 15.9], [4.75, 12.97, 16.39], [3.17, 21.97, 16.75], [1.46, 19.82, 17.17], [3.17, 17.68, 17.6], [1.58, 15.43, 17.95], [3.17, 13.4, 18.44], [1.71, 11.25, 18.87], [6.34, 20.36, 19.29], [4.75, 18.33, 19.78], [0.0, 16.07, 20.14], [4.62, 13.93, 20.56], [0.0, 11.79, 20.98], [1.58, 20.79, 21.34], [3.17, 18.75, 21.83], [1.71, 16.61, 22.25], [3.14, 14.45, 22.64], [1.54, 12.42, 23.15], [0.03, 21.44, 23.59], [4.65, 19.24, 23.94], [0.14, 17.04, 24.51], [4.65, 14.92, 24.69], [6.26, 12.9, 25.17], [1.74, 22.04, 25.72], [2.64, 19.64, 25.52], [1.28, 18.01, 26.82], [2.41, 15.59, 26.21], [0.91, 13.6, 27.37], [2.92, 11.76, 27.32], [5.68, 19.56, 46.34], [5.68, 15.58, 46.34], [1.48, 19.5, 45.74], [1.48, 15.64, 45.74], [2.77, 21.32, 45.48], [4.96, 21.32, 45.34], [4.95, 17.57, 45.24], [2.52, 17.57, 45.22], [5.66, 21.32, 43.3], [1.71, 21.32, 43.34], [1.75, 17.57, 43.21], [5.92, 17.57, 43.1], [4.85, 19.45, 42.25], [4.85, 15.7, 42.25], [2.54, 19.34, 42.23], [2.54, 15.8, 42.23], [5.71, 19.55, 40.1], [5.71, 15.58, 40.1], [1.69, 19.45, 40.08], [1.68, 15.69, 40.08], [2.76, 21.32, 39.21], [4.93, 21.32, 39.11], [4.9, 17.57, 39.0], [2.51, 17.57, 39.01], [5.67, 21.32, 37.1], [1.73, 21.32, 37.11], [1.77, 17.57, 37.0], [5.93, 17.57, 36.9], [4.85, 19.45, 36.04], [4.86, 15.69, 36.04], [2.54, 19.34, 36.01], [2.54, 15.8, 36.01], [5.69, 19.59, 33.84], [5.72, 15.6, 33.88], [1.67, 19.46, 33.87], [1.69, 15.68, 33.86], [2.73, 21.35, 33.04], [4.89, 21.36, 32.86], [4.89, 17.58, 32.77], [2.5, 17.58, 32.86], [5.62, 21.43, 30.81], [1.68, 21.3, 30.96], [1.83, 17.6, 30.81], [5.97, 17.59, 30.63], [4.71, 19.42, 30.39], [4.72, 15.76, 30.35], [2.55, 19.39, 29.86], [2.57, 15.84, 29.82], [5.68, 12.06, 46.34], [5.68, 8.08, 46.34], [1.48, 12.0, 45.74], [1.48, 8.14, 45.74], [2.77, 13.82, 45.48], [4.96, 13.82, 45.34], [4.95, 10.07, 45.24], [2.52, 10.07, 45.22], [5.66, 13.82, 43.3], [1.71, 13.82, 43.34], [1.75, 10.07, 43.21], [5.92, 10.07, 43.1], [4.85, 11.95, 42.25], [4.85, 8.2, 42.25], [2.54, 11.84, 42.23], [2.54, 8.3, 42.23], [5.71, 12.05, 40.1], [5.71, 8.09, 40.1], [1.69, 11.95, 40.08], [1.68, 8.19, 40.08], [2.76, 13.82, 39.21], [4.93, 13.82, 39.11], [4.9, 10.07, 39.0], [2.51, 10.07, 39.01], [5.67, 13.82, 37.1], [1.73, 13.82, 37.11], [1.77, 10.07, 37.0], [5.93, 10.07, 36.9], [4.85, 11.95, 36.04], [4.86, 8.19, 36.04], [2.54, 11.84, 36.01], [2.54, 8.3, 36.01], [5.72, 12.04, 33.87], [5.7, 8.08, 33.87], [1.7, 11.92, 33.86], [1.66, 8.15, 33.88], [2.78, 13.81, 33.03], [4.94, 13.82, 32.91], [4.89, 10.05, 32.76], [2.5, 10.02, 32.85], [5.72, 13.82, 30.89], [1.79, 13.87, 30.9], [1.81, 9.98, 30.82], [5.96, 9.97, 30.61], [4.8, 11.84, 30.38], [4.68, 8.14, 30.07], [2.63, 11.78, 29.95], [2.48, 8.29, 29.7], [5.68, 4.56, 46.34], [5.68, 0.58, 46.34], [1.48, 4.5, 45.74], [1.48, 0.64, 45.74], [2.77, 6.32, 45.48], [4.96, 6.32, 45.34], [4.95, 2.57, 45.24], [2.52, 2.57, 45.22], [5.66, 6.32, 43.3], [1.71, 6.32, 43.34], [1.75, 2.57, 43.21], [5.92, 2.57, 43.1], [4.85, 4.45, 42.25], [4.85, 0.7, 42.25], [2.54, 4.34, 42.23], [2.54, 0.8, 42.23], [5.71, 4.55, 40.1], [5.71, 0.59, 40.1], [1.69, 4.45, 40.08], [1.68, 0.69, 40.08], [2.76, 6.32, 39.21], [4.93, 6.32, 39.11], [4.9, 2.57, 39.0], [2.51, 2.57, 39.01], [5.67, 6.32, 37.1], [1.73, 6.32, 37.11], [1.77, 2.57, 37.0], [5.93, 2.57, 36.9], [4.85, 4.45, 36.04], [4.86, 0.69, 36.04], [2.54, 4.34, 36.01], [2.54, 0.8, 36.01], [5.71, 4.57, 33.9], [5.69, 0.6, 33.88], [1.68, 4.47, 33.87], [1.66, 0.72, 33.88], [2.75, 6.31, 32.98], [4.91, 6.32, 32.89], [4.87, 2.6, 32.86], [2.49, 2.59, 32.83], [5.68, 6.28, 30.88], [1.77, 6.31, 30.84], [1.73, 2.62, 30.82], [5.89, 2.58, 30.76], [4.62, 4.37, 30.26], [4.73, 0.85, 29.74], [2.45, 4.32, 29.73], [2.38, 0.8, 29.84]], "relaxed_positions_A": [[4.64, 10.5, 7.42], [5.75, 8.83, 8.81], [4.88, 6.38, 8.44], [5.94, 4.5, 9.83], [4.73, 2.26, 9.58], [0.26, 0.03, 9.73], [1.46, 9.2, 10.38], [3.27, 7.07, 10.65], [1.72, 4.79, 11.23], [3.19, 2.6, 11.65], [1.68, 0.52, 12.08], [0.03, 9.66, 12.52], [4.75, 7.63, 12.98], [0.0, 5.36, 13.36], [4.62, 3.22, 13.78], [0.0, 1.08, 14.21], [1.58, 10.07, 14.56], [3.17, 8.04, 15.05], [1.71, 5.9, 15.48], [3.17, 3.75, 15.9], [1.58, 1.72, 16.39], [6.34, 10.72, 16.75], [4.62, 8.57, 17.17], [0.0, 6.43, 17.6], [4.75, 4.18, 17.95], [0.0, 2.15, 18.44], [4.88, 0.0, 18.87], [3.17, 9.11, 19.29], [1.58, 7.08, 19.78], [3.17, 4.82, 20.14], [1.46, 2.68, 20.56], [3.17, 0.54, 20.98], [4.75, 9.54, 21.34], [0.0, 7.5, 21.83], [4.88, 5.36, 22.25], [0.12, 3.27, 22.75], [4.86, 1.21, 23.1], [3.09, 10.13, 23.52], [1.47, 7.9, 24.0], [3.75, 5.93, 24.75], [1.83, 3.72, 24.74], [3.39, 1.58, 25.24], [4.77, 10.71, 25.67], [5.84, 8.34, 25.62], [4.83, 6.67, 27.19], [6.1, 4.35, 26.45], [4.69, 2.17, 27.4], [0.62, 0.78, 27.95], [1.48, 21.75, 7.42], [2.59, 20.08, 8.81], [1.71, 17.63, 8.44], [2.77, 15.75, 9.83], [1.57, 13.51, 9.58], [3.43, 11.28, 9.73], [4.63, 20.45, 10.38], [0.1, 18.32, 10.65], [4.89, 16.04, 11.23], [0.02, 13.85, 11.65], [4.85, 11.77, 12.08], [3.19, 20.91, 12.52], [1.58, 18.88, 12.98], [3.17, 16.61, 13.36], [1.46, 14.47, 13.78], [3.17, 12.33, 14.21], [4.75, 21.32, 14.56], [0.0, 19.29, 15.05], [4.88, 17.15, 15.48], [0.0, 15.0, 15.9], [4.75, 12.97, 16.39], [3.17, 21.97, 16.75], [1.46, 19.82, 17.17], [3.17, 17.68, 17.6], [1.58, 15.43, 17.95], [3.17, 13.4, 18.44], [1.71, 11.25, 18.87], [6.34, 20.36, 19.29], [4.75, 18.33, 19.78], [0.0, 16.07, 20.14], [4.62, 13.93, 20.56], [0.0, 11.79, 20.98], [1.58, 20.79, 21.34], [3.17, 18.75, 21.83], [1.71, 16.61, 22.25], [3.14, 14.45, 22.65], [1.54, 12.42, 23.16], [0.04, 21.44, 23.6], [4.64, 19.24, 23.95], [0.16, 17.02, 24.5], [4.63, 14.93, 24.72], [6.26, 12.9, 25.18], [1.76, 22.05, 25.72], [2.62, 19.62, 25.51], [1.24, 18.01, 26.81], [2.37, 15.58, 26.22], [0.89, 13.58, 27.4], [2.91, 11.77, 27.31], [5.67, 19.57, 46.36], [5.67, 15.59, 46.35], [1.47, 19.5, 45.75], [1.47, 15.64, 45.76], [2.76, 21.33, 45.5], [4.95, 21.33, 45.35], [4.95, 17.58, 45.26], [2.51, 17.58, 45.24], [5.65, 21.33, 43.31], [1.7, 21.33, 43.35], [1.74, 17.58, 43.22], [5.91, 17.58, 43.11], [4.84, 19.45, 42.26], [4.84, 15.7, 42.26], [2.53, 19.35, 42.24], [2.53, 15.81, 42.24], [5.7, 19.56, 40.11], [5.7, 15.59, 40.11], [1.68, 19.45, 40.09], [1.68, 15.7, 40.09], [2.75, 21.33, 39.23], [4.92, 21.32, 39.12], [4.89, 17.58, 39.02], [2.5, 17.58, 39.03], [5.66, 21.32, 37.11], [1.72, 21.33, 37.12], [1.76, 17.57, 37.02], [5.92, 17.58, 36.91], [4.84, 19.45, 36.05], [4.85, 15.7, 36.05], [2.53, 19.34, 36.03], [2.53, 15.81, 36.02], [5.69, 19.59, 33.86], [5.71, 15.6, 33.9], [1.66, 19.47, 33.88], [1.68, 15.68, 33.87], [2.73, 21.36, 33.05], [4.89, 21.36, 32.87], [4.89, 17.58, 32.77], [2.5, 17.58, 32.86], [5.63, 21.43, 30.83], [1.69, 21.31, 30.95], [1.85, 17.6, 30.81], [5.99, 17.59, 30.64], [4.73, 19.42, 30.37], [4.74, 15.76, 30.33], [2.57, 19.39, 29.87], [2.59, 15.85, 29.81], [5.67, 12.07, 46.36], [5.67, 8.09, 46.35], [1.47, 12.0, 45.75], [1.47, 8.14, 45.76], [2.76, 13.83, 45.5], [4.95, 13.83, 45.35], [4.95, 10.08, 45.26], [2.51, 10.08, 45.24], [5.65, 13.83, 43.31], [1.7, 13.83, 43.35], [1.74, 10.08, 43.22], [5.91, 10.08, 43.11], [4.84, 11.95, 42.26], [4.84, 8.2, 42.26], [2.53, 11.85, 42.24], [2.53, 8.31, 42.24], [5.7, 12.06, 40.11], [5.7, 8.09, 40.11], [1.68, 11.95, 40.09], [1.68, 8.2, 40.09], [2.75, 13.83, 39.23], [4.92, 13.83, 39.12], [4.89, 10.08, 39.02], [2.5, 10.08, 39.03], [5.66, 13.82, 37.11], [1.72, 13.83, 37.12], [1.76, 10.08, 37.02], [5.92, 10.08, 36.91], [4.84, 11.95, 36.05], [4.85, 8.2, 36.05], [2.53, 11.84, 36.03], [2.53, 8.31, 36.02], [5.71, 12.04, 33.89], [5.69, 8.09, 33.89], [1.69, 11.93, 33.87], [1.66, 8.14, 33.89], [2.77, 13.81, 33.02], [4.95, 13.82, 32.92], [4.89, 10.05, 32.75], [2.5, 10.01, 32.86], [5.74, 13.83, 30.91], [1.82, 13.87, 30.87], [1.83, 9.99, 30.82], [5.98, 9.98, 30.62], [4.83, 11.86, 30.36], [4.7, 8.17, 30.1], [2.66, 11.78, 29.95], [2.5, 8.29, 29.72], [5.67, 4.57, 46.36], [5.67, 0.59, 46.35], [1.47, 4.5, 45.75], [1.47, 0.64, 45.76], [2.76, 6.33, 45.5], [4.95, 6.33, 45.35], [4.95, 2.58, 45.26], [2.51, 2.58, 45.24], [5.65, 6.33, 43.31], [1.7, 6.33, 43.35], [1.74, 2.58, 43.22], [5.91, 2.58, 43.11], [4.84, 4.45, 42.26], [4.84, 0.7, 42.26], [2.53, 4.35, 42.24], [2.53, 0.81, 42.24], [5.7, 4.56, 40.11], [5.7, 0.59, 40.11], [1.68, 4.45, 40.09], [1.68, 0.7, 40.09], [2.75, 6.33, 39.23], [4.92, 6.33, 39.12], [4.89, 2.58, 39.02], [2.5, 2.58, 39.03], [5.66, 6.32, 37.11], [1.72, 6.33, 37.12], [1.76, 2.58, 37.02], [5.92, 2.58, 36.91], [4.84, 4.45, 36.05], [4.85, 0.7, 36.05], [2.53, 4.34, 36.03], [2.53, 0.81, 36.02], [5.7, 4.58, 33.92], [5.68, 0.6, 33.9], [1.66, 4.47, 33.88], [1.65, 0.72, 33.89], [2.74, 6.31, 32.98], [4.91, 6.32, 32.9], [4.86, 2.59, 32.86], [2.48, 2.59, 32.83], [5.67, 6.28, 30.88], [1.77, 6.31, 30.84], [1.73, 2.61, 30.82], [5.88, 2.58, 30.77], [4.62, 4.37, 30.22], [4.73, 0.81, 29.75], [2.44, 4.32, 29.73], [2.38, 0.8, 29.83]], "largest_force_eV_per_A": 0.037}, "notes_on_the_results": {"warnings": ["Alone, the slab of AgAlTe₂ has rearranged, moving an atom of Ag by 1.3 Å. Its bare levels are that slab's, and the work is measured against it."]}, "run_times": ["structure search with the learned potential PET-MAD and D3 (240 atoms): 592 s on 16 vCPUs (AMD EPYC).", "r²SCAN+rVV10 potentials and edges of a bulk crystal in our DFT code, 2 runs (8 to 16 atoms): 5 to 27 s each on 16 vCPUs (AMD EPYC).", "HSE06 band edges of a bulk crystal in our DFT code, 2 runs (8 to 16 atoms): 15 to 17 s each on 16 vCPUs (AMD EPYC).", "r²SCAN+rVV10 relaxation of a slab in our DFT code, 2 runs (240 atoms): 671 to 1,350 s each on 60 vCPUs (AMD EPYC).", "r²SCAN+rVV10 single point of a slab in our DFT code, 2 runs (240 atoms): 261 to 371 s each on 60 vCPUs (AMD EPYC, Intel Xeon).", "r²SCAN+rVV10 relaxation of a slab in our DFT code, 3 runs (96 to 144 atoms): 222 to 326 s each on 16 vCPUs (AMD EPYC).", "r²SCAN+rVV10 single point of a slab in our DFT code, 3 runs (96 to 144 atoms): 119 to 138 s each on 16 vCPUs (AMD EPYC)."]}